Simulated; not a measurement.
{"material": "Pnma CaTiO₃(100) on Ia-3 Lu₂O₃(110)", "family": "junctions of semiconductors and insulators", "design": {"substrate": "Lu2O3", "film": "CaTiO3", "fit": 1}, "method": "One abrupt interface between two stoichiometric slabs in vacuum, at 0 K, with the film strained to the substrate. Indices are on the axes of each space group's standard setting. Each crystal was relaxed beforehand in r²SCAN+rVV10 in VASP. The learned potential PET-MAD ranked its faces and endings, and with D3 chose the arrangement, and but for magnetic metals and some other magnets set the film's thinning and inner displacements and each slab's far face, which DFT holds as they are. r²SCAN+rVV10 in our DFT code (PAW, 480 eV, dipole correction) relaxed up to 6 Å on each side of the interface, and the same atoms of each slab alone, for up to three pairs of endings. The values are those of the pair with the highest work of separation less the cost of its two cuts, which is the potential's less what the bare slabs gain in DFT. Band edges are those of the unstrained bulk crystals in HSE06, plus any spin–orbit shift from r²SCAN in VASP, lined up by the atoms' potentials in each slab's middle, and followed to the interface along any field there.", "check_against_measurements": {"summary": "The valence offsets were compared with published measurements on 103 pairs, whatever face was measured, and the conduction offsets on 40, many of them derived from measured gaps. They were 0.91 and 0.93 eV off (root mean square). Half of the valence offsets were within 0.38 eV, but 19 missed by over 1 eV, and the worst by 3.9 eV. Sorted afterwards, those with a face that is said to be made neutral by a partly filled plane, or with a warning of a field, did no better than predicting no change, and those with a gap of over 6 eV were about 1.2 eV off. The work and the dipole are unchecked. About a fifth of the library was added after this comparison: most of its magnets, ordered alloys and semimetals, every crystal of over 24 atoms, and those with Pr, Nd or a noble gas.", "properties": {"valence offset": {"bar": "missed, with a mean error in a change of 0.92 eV, against a bar of 0.35 and 1.76 for predicting no change", "least_change_taken_as_resolved": "0.95 eV"}, "conduction offset": {"bar": "missed, with a mean error in a change of 0.70 eV, against a bar of 0.35 and 1.42 for predicting no change", "least_change_taken_as_resolved": "0.95 eV"}}}, "warnings": ["The 4f electrons of Lu are held in the core, as for a trivalent atom, by pslibrary's PAW files with an added f projector that was set by agreement with VASP.", "Only those faces of Lu₂O₃ that have small cells were tried, so it may have one of lower energy.", "Nothing tests how far the two crystals would react in time, or whether this interface could be grown. Other faces, endings or oxygen contents can give very different values."], "caution": "Some of these results are doubtful; see the notes after them.", "substrate": {"formula": "Lu2O3", "space_group": "Ia-3", "face": "(110)", "cells_in_the_ending": 1, "outer_planes_before_relaxing": "LuO₃, Lu₃O₂ at 0.4 Å, O at 0.6 Å, Lu₃O₃ at 2.0 Å", "on_the_relaxed_bare_face": "each element's outermost atom lies at a depth of 0.0 Å for O and 0.2 Å for Lu", "hse06_gap_eV": 5.72, "r2scan_rvv10_gap_without_spin_orbit_coupling_eV": 4.64, "spin_orbit_coupling_included": true, "bare_ionisation_energy_eV": 6.21, "bare_electron_affinity_eV": 0.5}, "film": {"formula": "CaTiO3", "space_group": "Pnma", "face": "(100)", "cells_in_the_ending": 1, "outer_planes_before_relaxing": "O₂, CaTi₂O at 1.1 Å, CaO at 1.3 Å, O₂ at 2.3 Å", "on_the_relaxed_bare_face": "each element's outermost atom lies at a depth of 0.0 Å for O, 0.6 Å for Ca and 0.9 Å for Ti", "note": "The lattice lengths are the unstrained crystal's, and the bare levels the strained film's.", "hse06_gap_eV": 3.93, "r2scan_rvv10_gap_without_spin_orbit_coupling_eV": 2.82, "spin_orbit_coupling_included": false, "bare_ionisation_energy_eV": 7.57, "bare_electron_affinity_eV": 3.65}, "fit": "2 cells of CaTiO₃(100) on 1 of Lu₂O₃(110), with [01-1] along [1-1-1], in 74.1 Å² and 240 atoms; the film is strained by −4.5% and −5.0% in the plane and +3.6% along its normal", "values": {"valence_offset_eV": -1.24, "conduction_offset_eV": -3.03, "work_of_separation_J_per_m2": 1.44, "shortest_distance_across_A": 2.2, "interface_dipole_eV": 0.12, "alignment": "staggered (type II), with the lower conduction edge in CaTiO₃ and the higher valence edge in Lu₂O₃"}, "standard_errors": {"work_of_separation_J_per_m2": 0.02, "valence_offset_eV": 0.23, "conduction_offset_eV": 0.23, "interface_dipole_eV": 0.13, "shortest_distance_across_A": 0.02}, "definitions": {"valence_offset_eV": "The film's valence edge less the substrate's.", "conduction_offset_eV": "The film's conduction edge less the substrate's.", "work_of_separation_J_per_m2": "The energy to part the interface into two relaxed slabs, with the film still strained.", "shortest_distance_across_A": "The shortest distance between an atom of the substrate and one of the film.", "interface_dipole_eV": "How far joining raises the film's levels against the substrate's, from where a common vacuum level puts them.", "standard_errors": "Rough allowances for tied endings, a field in a slab, charge in r²SCAN's bands or a semimetal's gap on the k-mesh. They aren't statistical, and leave out the method's own error."}, "search": ["the learned potential PET-MAD, with D3's dispersion, relaxed 32 placings of 2 pairs of endings, and has a work of separation of 1.54 J/m² for this one", "Lu₂O₃ ends, before relaxing and in one cell of its face, in LuO₃, Lu₃O₂ at 0.4 Å, O at 0.6 Å, Lu₃O₃ at 2.0 Å", "CaTiO₃ ends, before relaxing and in one cell of its face, in O₂, CaTi₂O at 1.1 Å, CaO at 1.3 Å, O₂ at 2.3 Å"], "other_endings": ["in the same DFT with Lu₂O₃ ending in Lu₃O₃, LuO₃ at 0.4 Å, LuO₃ at 1.8 Å, Lu₃O₂ at 2.2 Å, which ranks 0.05 J/m² behind: valence offset −1.70 eV, conduction offset −3.49 eV, dipole −0.13 eV and work of separation 1.39 J/m², with a bare ionisation energy of 6.00 eV for Lu₂O₃ and O–Lu nearest across (its joined cell's furthest atom, of O, moved 0.57 Å)", "another pair of endings ties with the first, in this ranking or in the potential's alone, so its values could have come first"], "bonding": "shortest distance across 2.20 Å (O–Lu, the film's atom first); contacts within 1.17 times their covalent radii and 0.7 Å of both atoms' shortest: O–Lu 5.4 per nm² at 2.20–2.27 Å, Ca–O 4.0 per nm² at 2.27–2.30 Å", "structure": {"cell_A": [[8.868, 0.0, 0.0], [-2.956, 8.36, 0.0], [0.0, 0.0, 51.2]], "symbols": "Lu O O O Lu Lu O O O Lu O Lu O O Lu Lu O O Lu O Lu O O O Lu Lu O O O Lu O Lu O O Lu Lu O O Lu O Lu O O O Lu Lu O O O Lu O Lu O O Lu Lu O O Lu O Lu O O O Lu Lu O O O Lu O Lu O O Lu Lu O O Lu O Lu O O O Lu Lu O O O Lu O Lu O O Lu Lu O O Lu O O O Ca O Ti Ti O Ca O O O O Ca O Ti Ti O Ca O O O O Ca O Ti Ti O Ca O O O O Ca O Ti Ti O Ca O O O O Ca O Ti Ti O Ca O O O O Ca O Ti Ti O Ca O O O O Ca O Ti Ti O Ca O O O O Ca O Ti Ti O Ca O O O O Ca O Ti Ti O Ca O O O O Ca O Ti Ti O Ca O O O O Ca O Ti Ti O Ca O O O O Ca O Ti Ti O Ca O O O O Ca O Ti Ti O Ca O O O O Ca O Ti Ti O Ca O O", "substrate_atoms": 100, "positions_from_the_learned_potential_A": [[1.67, 4.94, 6.92], [5.23, 7.74, 6.85], [4.97, 0.75, 6.84], [3.8, 4.96, 6.92], [4.21, 2.81, 7.11], [-1.71, 7.02, 7.13], [6.28, 3.16, 7.24], [1.95, 2.93, 7.19], [-0.44, 5.33, 7.01], [7.05, 1.13, 7.29], [-0.74, 8.27, 8.45], [4.24, 6.38, 8.42], [1.95, 6.17, 8.58], [-0.46, 2.19, 8.74], [-1.44, 4.14, 8.68], [1.44, 8.33, 8.76], [6.37, 6.11, 8.85], [3.9, 2.1, 9.1], [1.64, 1.95, 9.06], [6.57, 0.08, 9.12], [-1.29, 7.15, 10.42], [6.37, 3.15, 10.47], [3.95, 5.44, 10.44], [-0.45, 5.08, 10.56], [1.68, 5.51, 10.65], [7.56, 1.33, 10.63], [1.97, 3.37, 10.72], [0.81, 7.6, 10.8], [0.82, 0.75, 10.82], [4.25, 3.29, 10.87], [3.79, 8.36, 12.14], [7.19, 4.32, 12.22], [-2.25, 6.5, 12.22], [3.66, 1.77, 12.37], [4.43, 6.27, 12.46], [1.48, 2.09, 12.46], [-0.7, 2.41, 12.54], [2.25, 6.04, 12.69], [1.67, 8.22, 12.7], [5.08, 4.18, 12.78], [7.59, 0.91, 14.03], [2.12, 3.41, 14.11], [-0.83, 4.95, 14.11], [0.97, 0.82, 14.19], [-1.67, 7.04, 14.27], [4.24, 2.86, 14.27], [0.45, 7.46, 14.35], [4.94, 7.13, 14.43], [5.46, 1.05, 14.43], [1.28, 5.36, 14.51], [5.21, 4.09, 15.76], [1.28, 2.23, 15.84], [7.9, 2.05, 15.84], [2.51, 6.41, 15.99], [4.43, -0.0, 16.08], [-1.48, 4.18, 16.08], [3.4, 1.95, 16.16], [-1.98, 6.31, 16.31], [4.63, 6.13, 16.32], [0.7, 4.27, 16.4], [4.63, 3.0, 17.65], [0.45, 7.31, 17.73], [0.97, 1.23, 17.73], [5.46, 0.9, 17.81], [7.59, 1.32, 17.89], [1.67, 5.5, 17.89], [4.94, 7.54, 17.97], [6.74, 3.41, 18.05], [3.79, 4.95, 18.05], [-1.67, 7.45, 18.13], [0.81, 4.18, 19.36], [4.23, 0.16, 19.5], [3.67, 2.35, 19.48], [6.63, 5.94, 19.63], [1.47, 2.09, 19.72], [4.45, 6.27, 19.75], [2.26, 6.61, 19.78], [8.14, 1.83, 19.93], [-1.28, 4.03, 19.95], [-0.85, 8.34, 20.05], [1.71, 5.13, 21.3], [5.08, 7.56, 21.42], [5.04, 0.8, 21.39], [3.95, 5.01, 21.44], [4.24, 2.88, 21.61], [-1.69, 7.02, 21.65], [6.36, 3.29, 21.64], [2.03, 2.98, 21.64], [-0.44, 5.22, 21.7], [7.2, 1.15, 21.86], [-0.7, 8.31, 23.0], [4.17, 6.47, 23.18], [1.99, 6.26, 23.04], [-0.36, 2.29, 23.08], [-1.4, 4.13, 23.23], [1.5, 8.32, 23.33], [6.3, 5.93, 23.52], [3.85, 2.22, 23.72], [1.67, 1.88, 23.4], [6.59, 0.1, 23.65], [5.35, 1.54, 44.35], [2.6, 3.48, 44.36], [3.4, 7.97, 43.77], [2.25, 0.07, 43.86], [0.46, 0.56, 43.45], [0.35, 6.91, 43.45], [7.96, 1.88, 43.81], [3.44, 1.76, 43.1], [1.65, 8.12, 42.21], [4.13, 6.37, 42.21], [5.64, 2.21, 41.79], [3.13, 3.98, 41.79], [2.06, 6.07, 40.97], [3.24, 1.48, 40.73], [1.95, 2.82, 40.62], [4.94, 0.71, 40.62], [6.72, 0.12, 40.46], [4.9, 3.82, 40.24], [1.4, 7.69, 39.44], [3.81, 5.99, 39.44], [5.3, 1.81, 38.96], [2.87, 3.53, 38.96], [3.44, 8.03, 38.12], [2.27, 0.09, 37.93], [0.53, 0.77, 37.79], [0.53, 7.04, 37.79], [7.66, 1.45, 37.64], [3.53, 1.88, 37.45], [1.67, 8.1, 36.61], [4.1, 6.38, 36.61], [5.58, 2.2, 36.14], [3.15, 3.92, 36.14], [2.05, 6.06, 35.3], [3.23, 1.45, 35.11], [2.01, 2.86, 34.96], [4.96, 0.77, 34.97], [6.7, 0.09, 34.82], [4.92, 3.85, 34.63], [1.39, 7.71, 33.79], [3.82, 5.99, 33.79], [5.3, 1.81, 33.32], [2.87, 3.53, 33.32], [3.44, 8.03, 32.48], [2.27, 0.09, 32.29], [0.53, 0.77, 32.15], [0.53, 7.04, 32.15], [7.66, 1.45, 32.0], [3.53, 1.88, 31.81], [1.66, 8.09, 30.96], [4.09, 6.37, 30.96], [5.58, 2.19, 30.46], [3.16, 3.91, 30.47], [2.05, 6.07, 29.72], [3.21, 1.42, 29.46], [2.05, 2.89, 29.35], [4.98, 0.81, 29.31], [6.67, 0.05, 29.14], [4.91, 3.82, 28.94], [1.28, 7.65, 28.18], [3.77, 5.92, 28.16], [5.32, 1.73, 27.64], [2.81, 3.49, 27.67], [3.48, 8.1, 26.64], [-1.02, 8.0, 26.22], [0.57, 0.89, 26.6], [0.6, 7.06, 26.6], [7.7, 1.46, 26.19], [3.63, 1.96, 26.0], [1.49, 8.24, 25.56], [4.18, 6.27, 25.45], [-0.57, 5.72, 44.35], [5.55, 7.66, 44.36], [0.44, 3.79, 43.77], [5.2, 4.25, 43.86], [3.42, 4.74, 43.45], [6.26, 2.73, 43.45], [2.05, 6.06, 43.81], [6.4, 5.94, 43.1], [-1.31, 3.94, 42.21], [1.17, 2.19, 42.21], [-0.27, 6.39, 41.79], [-2.78, 8.16, 41.79], [7.97, 1.89, 40.97], [6.2, 5.66, 40.73], [4.91, 7.0, 40.62], [-0.97, 4.89, 40.62], [0.81, 4.3, 40.46], [-1.01, 8.0, 40.24], [7.31, 3.51, 39.44], [0.85, 1.81, 39.44], [-0.61, 5.99, 38.96], [5.83, 7.71, 38.96], [0.48, 3.85, 38.12], [5.22, 4.27, 37.93], [3.49, 4.95, 37.79], [6.44, 2.86, 37.79], [1.75, 5.63, 37.64], [6.48, 6.06, 37.45], [-1.29, 3.92, 36.61], [1.15, 2.2, 36.61], [-0.33, 6.38, 36.14], [-2.77, 8.1, 36.14], [7.96, 1.88, 35.3], [6.18, 5.63, 35.11], [4.96, 7.04, 34.96], [-0.95, 4.95, 34.97], [0.79, 4.27, 34.82], [-0.99, 8.03, 34.63], [7.3, 3.53, 33.79], [0.87, 1.81, 33.79], [-0.61, 5.99, 33.32], [5.83, 7.71, 33.32], [0.48, 3.85, 32.48], [5.22, 4.27, 32.29], [3.49, 4.95, 32.15], [6.44, 2.86, 32.15], [1.75, 5.63, 32.0], [6.48, 6.06, 31.81], [-1.29, 3.91, 30.97], [1.15, 2.19, 30.97], [-0.35, 6.38, 30.48], [-2.77, 8.09, 30.46], [7.96, 1.88, 29.71], [6.14, 5.58, 29.48], [5.0, 7.07, 29.29], [-0.95, 5.01, 29.33], [0.76, 4.23, 29.18], [-1.01, 8.01, 28.98], [7.26, 3.47, 28.17], [0.86, 1.7, 28.2], [-0.67, 5.9, 27.69], [5.74, 7.65, 27.64], [0.51, 3.86, 26.86], [5.02, 3.97, 26.36], [3.45, 5.09, 26.6], [6.6, 2.93, 26.59], [1.67, 5.57, 26.18], [6.43, 6.06, 25.81], [-1.33, 4.06, 25.47], [1.39, 2.17, 25.56]], "relaxed_positions_A": [[1.67, 4.94, 6.92], [5.23, 7.74, 6.85], [4.97, 0.75, 6.84], [3.8, 4.96, 6.92], [4.21, 2.81, 7.11], [-1.71, 7.02, 7.13], [6.28, 3.16, 7.24], [1.95, 2.93, 7.19], [-0.44, 5.33, 7.01], [7.05, 1.13, 7.29], [-0.74, 8.27, 8.45], [4.24, 6.38, 8.42], [1.95, 6.17, 8.58], [-0.46, 2.19, 8.74], [-1.44, 4.14, 8.68], [1.44, 8.33, 8.76], [6.37, 6.11, 8.85], [3.9, 2.1, 9.1], [1.64, 1.95, 9.06], [6.57, 0.08, 9.12], [-1.29, 7.15, 10.42], [6.37, 3.15, 10.47], [3.95, 5.44, 10.44], [-0.45, 5.08, 10.56], [1.68, 5.51, 10.65], [7.56, 1.33, 10.63], [1.97, 3.37, 10.72], [0.81, 7.6, 10.8], [0.82, 0.75, 10.82], [4.25, 3.29, 10.87], [3.79, 8.36, 12.14], [7.19, 4.32, 12.22], [-2.25, 6.5, 12.22], [3.66, 1.77, 12.37], [4.43, 6.27, 12.46], [1.48, 2.09, 12.46], [-0.7, 2.41, 12.54], [2.25, 6.04, 12.69], [1.67, 8.22, 12.7], [5.08, 4.18, 12.78], [7.59, 0.91, 14.03], [2.12, 3.41, 14.11], [-0.83, 4.95, 14.11], [0.97, 0.82, 14.19], [-1.67, 7.04, 14.27], [4.24, 2.86, 14.27], [0.45, 7.46, 14.35], [4.94, 7.13, 14.43], [5.46, 1.05, 14.43], [1.28, 5.36, 14.51], [5.21, 4.09, 15.76], [1.28, 2.23, 15.84], [7.9, 2.05, 15.84], [2.51, 6.41, 15.99], [4.43, 0.0, 16.08], [-1.48, 4.18, 16.08], [3.4, 1.95, 16.16], [-1.98, 6.31, 16.31], [4.63, 6.13, 16.32], [0.7, 4.27, 16.4], [4.63, 3.0, 17.65], [0.45, 7.31, 17.73], [0.97, 1.23, 17.73], [5.46, 0.9, 17.81], [7.59, 1.32, 17.89], [1.67, 5.5, 17.89], [4.94, 7.54, 17.97], [6.74, 3.41, 18.05], [3.79, 4.95, 18.05], [-1.67, 7.45, 18.13], [0.82, 4.17, 19.36], [4.23, 0.15, 19.46], [3.66, 2.32, 19.47], [6.62, 5.95, 19.63], [1.47, 2.08, 19.68], [4.44, 6.27, 19.7], [2.27, 6.61, 19.76], [8.15, 1.84, 19.94], [-1.28, 4.02, 19.92], [-0.85, 8.35, 20.03], [1.71, 5.11, 21.24], [5.07, 7.56, 21.41], [5.06, 0.8, 21.36], [3.93, 4.99, 21.4], [4.24, 2.87, 21.54], [-1.69, 7.01, 21.58], [6.36, 3.27, 21.62], [2.03, 2.97, 21.6], [-0.44, 5.21, 21.67], [7.2, 1.16, 21.83], [-0.73, 8.3, 22.95], [4.18, 6.43, 23.07], [2.01, 6.28, 22.96], [-0.38, 2.27, 23.08], [-1.39, 4.14, 23.17], [1.45, 8.3, 23.23], [6.29, 5.92, 23.45], [3.84, 2.2, 23.64], [1.66, 1.88, 23.34], [6.56, 0.08, 23.68], [5.36, 1.56, 44.29], [2.61, 3.51, 44.29], [3.41, 8.0, 43.71], [2.26, 0.09, 43.8], [0.47, 0.58, 43.39], [0.36, 6.93, 43.39], [7.97, 1.9, 43.75], [3.45, 1.79, 43.03], [1.66, 8.15, 42.15], [4.14, 6.39, 42.15], [5.65, 2.23, 41.72], [3.15, 4.0, 41.72], [2.07, 6.09, 40.91], [3.26, 1.5, 40.67], [1.96, 2.85, 40.56], [4.95, 0.73, 40.56], [6.73, 0.14, 40.39], [4.91, 3.84, 40.18], [1.41, 7.72, 39.37], [3.82, 6.02, 39.37], [5.31, 1.83, 38.89], [2.88, 3.55, 38.9], [3.45, 8.05, 38.05], [2.28, 0.12, 37.86], [0.54, 0.8, 37.72], [0.54, 7.07, 37.72], [7.67, 1.48, 37.58], [3.54, 1.91, 37.39], [1.68, 8.12, 36.55], [4.11, 6.4, 36.55], [5.59, 2.22, 36.07], [3.16, 3.94, 36.07], [2.06, 6.08, 35.24], [3.24, 1.47, 35.04], [2.02, 2.89, 34.9], [4.97, 0.8, 34.9], [6.71, 0.12, 34.76], [4.93, 3.87, 34.57], [1.4, 7.73, 33.73], [3.83, 6.01, 33.73], [5.31, 1.83, 33.25], [2.88, 3.55, 33.26], [3.45, 8.05, 32.42], [2.28, 0.12, 32.23], [0.54, 0.8, 32.08], [0.54, 7.07, 32.08], [7.67, 1.48, 31.94], [3.54, 1.91, 31.75], [1.65, 8.12, 30.94], [4.11, 6.38, 30.94], [5.59, 2.23, 30.39], [3.18, 3.93, 30.41], [2.08, 6.13, 29.67], [3.23, 1.46, 29.4], [2.08, 2.92, 29.29], [5.02, 0.85, 29.17], [6.67, 0.06, 29.23], [4.92, 3.86, 28.89], [1.28, 7.69, 28.14], [3.79, 5.93, 28.13], [5.36, 1.73, 27.54], [2.83, 3.51, 27.6], [3.52, 8.19, 25.97], [-1.02, 8.04, 26.23], [0.6, 0.95, 26.54], [0.62, 7.09, 26.57], [7.76, 1.56, 26.14], [3.66, 2.0, 25.9], [1.4, 8.26, 25.44], [4.2, 6.19, 25.32], [-0.56, 5.74, 44.29], [5.56, 7.69, 44.29], [0.45, 3.82, 43.71], [5.21, 4.27, 43.8], [3.43, 4.76, 43.39], [6.27, 2.75, 43.39], [2.06, 6.08, 43.75], [6.41, 5.97, 43.03], [-1.3, 3.97, 42.15], [1.18, 2.21, 42.15], [-0.26, 6.41, 41.72], [-2.77, 8.18, 41.72], [7.98, 1.91, 40.91], [6.21, 5.68, 40.67], [4.92, 7.03, 40.56], [-0.96, 4.91, 40.56], [0.82, 4.32, 40.39], [-1.0, 8.02, 40.18], [7.32, 3.54, 39.37], [0.86, 1.84, 39.37], [-0.6, 6.01, 38.89], [5.84, 7.73, 38.9], [0.49, 3.87, 38.05], [5.23, 4.3, 37.86], [3.5, 4.98, 37.72], [6.45, 2.89, 37.72], [1.76, 5.66, 37.58], [6.5, 6.09, 37.39], [-1.28, 3.94, 36.55], [1.16, 2.22, 36.55], [-0.32, 6.4, 36.07], [-2.76, 8.12, 36.07], [7.97, 1.9, 35.24], [6.19, 5.65, 35.04], [4.97, 7.07, 34.9], [-0.94, 4.98, 34.9], [0.8, 4.3, 34.76], [-0.98, 8.05, 34.57], [7.31, 3.55, 33.73], [0.88, 1.83, 33.73], [-0.6, 6.01, 33.25], [5.84, 7.73, 33.26], [0.49, 3.87, 32.42], [5.23, 4.3, 32.23], [3.5, 4.98, 32.08], [6.45, 2.89, 32.08], [1.76, 5.66, 31.94], [6.5, 6.09, 31.75], [-1.27, 3.94, 30.93], [1.16, 2.23, 30.93], [-0.34, 6.41, 30.42], [-2.75, 8.13, 30.39], [7.97, 1.9, 29.66], [6.16, 5.63, 29.42], [5.01, 7.12, 29.17], [-0.93, 5.05, 29.27], [0.79, 4.28, 29.14], [-0.99, 8.04, 28.92], [7.28, 3.5, 28.14], [0.88, 1.74, 28.15], [-0.65, 5.93, 27.62], [5.71, 7.7, 27.55], [0.54, 3.89, 26.81], [5.05, 4.0, 26.36], [3.46, 5.12, 26.57], [6.63, 3.0, 26.54], [1.69, 5.62, 26.15], [6.45, 6.09, 25.72], [-1.31, 4.12, 25.42], [1.43, 2.22, 25.5]], "largest_force_eV_per_A": 0.049}, "notes_on_the_results": {"known_limit": "Where our DFT code holds a lanthanide's 4f shell in the core, it uses pslibrary's PAW files with an added f projector. That projector was set by agreement with VASP, so a repeat in VASP isn't wholly independent. ", "warnings": ["In the slab of CaTiO₃, the elements' potentials have shifted from the bulk's by amounts that differ by 0.64 eV, and their mean places its edges."]}, "run_times": ["structure search with the learned potential PET-MAD and D3 (240 atoms): 456 s on 16 vCPUs (Intel Xeon).", "r²SCAN+rVV10 potentials and edges of a bulk crystal in our DFT code (40 atoms): 13 s on 16 vCPUs (AMD EPYC).", "HSE06 band edges of a bulk crystal in our DFT code (40 atoms): 102 s on 60 vCPUs (AMD EPYC).", "r²SCAN+rVV10 potentials and edges of a bulk crystal in our DFT code (20 atoms): 10 s on 16 vCPUs (AMD EPYC).", "HSE06 band edges of a bulk crystal in our DFT code (20 atoms): 12 s on 60 vCPUs (AMD EPYC).", "r²SCAN+rVV10 relaxation of a slab in our DFT code, 5 runs (100 to 240 atoms): 141 to 3,875 s each on 16 vCPUs (AMD EPYC, Intel Xeon).", "r²SCAN+rVV10 single point of a slab in our DFT code, 2 runs (240 atoms): 1,114 to 1,290 s each on 60 vCPUs (Intel Xeon).", "r²SCAN+rVV10 single point of a slab in our DFT code, 2 runs (100 atoms): 180 to 282 s each on 16 vCPUs (AMD EPYC, Intel Xeon).", "r²SCAN+rVV10 relaxation of a slab in our DFT code (140 atoms): 77 s on 16 vCPUs (AMD EPYC).", "r²SCAN+rVV10 single point of a slab in our DFT code (140 atoms): 137 s on 16 vCPUs (AMD EPYC)."]}